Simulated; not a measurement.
{"series": "Pairs of B on a site of Si with a defect on a site of Si in 4H-SiC, at the charge -2", "what_changes": "the partner", "about": "These values are gathered from the members' own records, and the series may have further members that aren't given here. A pair of members is compared in the methods that have both. The methods disagree on it if two put it in opposite orders, each by more than any stated margin, and it's otherwise too close to tell if one is within that margin. Signs are counted likewise. A percentage is null where the mean size is within the margin. Agreement between methods doesn't show that they're right.", "quantities": [{"quantity": "the relaxation volume with the Fermi level tied to the valence band's edge, in Å³", "methods_and_checks": ["Plane-wave PAW DFT, from supercells' stresses, with each method on its own lattice. Against measurements, and as a share of their mean size, HSE06 missed the volumes of 12 dopants in Si, Ge, GaAs and diamond by 20% on average, the pressure shifts of 16 levels in Si, Ge, GaAs and InP by 19%, and the traceless dipoles of 6 defects in Si and diamond by 26%, with every clear sign right. Most of those levels' shifts are largely the band's own. No other host was checked, and so no oxide or nitride."], "members": [{"member": "Al on a site of Si", "note": "In the search this pair lay above its separated parts at every Fermi level, so it isn't bound, and would last only while they can't move.", "HSE06": -2.2, "DD-r²SCAN": -2.0, "r²SCAN": -2.3}, {"member": "B on a site of Si", "note": "In the search this pair lay above its separated parts at every Fermi level, so it isn't bound, and would last only while they can't move.", "HSE06": -12.1, "DD-r²SCAN": -11.6, "r²SCAN": -12.0}, {"member": "Be on a site of Si", "note": "In the search this pair lay above its separated parts at every Fermi level, so it isn't bound, and would last only while they can't move.", "HSE06": -5.9, "DD-r²SCAN": -5.6, "r²SCAN": -6.0}, {"member": "Ga on a site of Si", "note": "In the search this pair lay above its separated parts at every Fermi level, so it isn't bound, and would last only while they can't move.", "HSE06": -1.4, "DD-r²SCAN": -1.3, "r²SCAN": -1.6}, {"member": "Mg on a site of Si", "HSE06": 1.4, "DD-r²SCAN": 1.6, "r²SCAN": 1.3}, {"member": "Sc on a site of Si", "note": "In the search this pair lay above its separated parts at every Fermi level, so it isn't bound, and would last only while they can't move.", "HSE06": 3.7, "DD-r²SCAN": 4.0, "r²SCAN": 3.7}, {"member": "a vacancy of Si", "note": "In the search this pair lay above its separated parts at every Fermi level, so it isn't bound, and would last only while they can't move.", "HSE06": -3.5, "DD-r²SCAN": -3.3, "r²SCAN": -3.5}, {"member": "vanadium on a site of Si", "note": "In the search this pair lay above its separated parts at every Fermi level, so it isn't bound, and would last only while they can't move.", "HSE06": 0.0, "DD-r²SCAN": 0.4, "r²SCAN": -0.1}], "agreement": {"margin": 0.7, "all methods": {"on_each_member's_sign": {"agree": 7, "disagree": 0, "too_close_to_tell": 1}, "on_each_pair's_order": {"agree": 27, "disagree": 0, "too_close_to_tell": 1}}, "DD-r²SCAN against HSE06": {"on_each_member's_sign": {"agree": 7, "disagree": 0, "too_close_to_tell": 1}, "on_each_pair's_order": {"agree": 27, "disagree": 0, "too_close_to_tell": 1}, "mean_difference": 0.275, "mean_absolute_difference_as_percent_of_the_mean_size": 7.3, "mean_absolute_difference_in_changes_between_members_as_percent_of_their_mean_size": 2.7}, "r²SCAN against HSE06": {"on_each_member's_sign": {"agree": 7, "disagree": 0, "too_close_to_tell": 1}, "on_each_pair's_order": {"agree": 27, "disagree": 0, "too_close_to_tell": 1}, "mean_difference": -0.0625, "mean_absolute_difference_as_percent_of_the_mean_size": 2.3, "mean_absolute_difference_in_changes_between_members_as_percent_of_their_mean_size": 1.8}}}]}